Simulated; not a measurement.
{"series": "Diffusion of Mo along grain boundaries of Rh (fcc)", "what_changes": "the boundary", "about": "These values are gathered from the members' own records, and the series may have further members that aren't given here. A pair of members is compared in the methods that have both. The methods disagree on it if two put it in opposite orders, each by more than any stated margin, and it's otherwise too close to tell if one is within that margin. Signs are counted likewise. A percentage is null where the mean size is within the margin. Agreement between methods doesn't show that they're right.", "quantities": [{"quantity": "activation energy in the easiest direction, in eV", "methods_and_checks": ["r²SCAN forms and saddles in the DFT code, from a learned potential's search, with the other methods as single points on those structures, scaled to their own lattices. They're at 0 K, with one defect in a small periodic cell. Each activation energy counts from the lowest state in its own cell, so a boundary that binds the mover can have a higher one than the crystal and still carry more. H, B, C, N and O were made to travel only as interstitials. This sort missed its lab check, of activation energies in metals. Differences between guests in one metal were off by 0.41 eV, or 148% of their measured size. Differences between metals' self-diffusion were off by 0.50 eV, or 54% of their measured size. Most guests' measurements are of the triple product, which includes segregation, and were compared with the route's top over the guest in the perfect crystal. The median of three of our higher-energy boundaries stood for a polycrystal. Each was taken in its easiest direction, though a real polycrystal needs the harder ones too."], "members": [{"member": "Σ3 (111)[1-10] symmetric tilt boundary", "r²SCAN": 3.45, "PBEsol": 3.77, "RPBE": 3.24}, {"member": "Σ11 (113)[1-10] symmetric tilt boundary", "r²SCAN": 2.5, "PBEsol": 2.72, "RPBE": 2.34}, {"member": "Σ3 (112)[1-10] symmetric tilt boundary", "r²SCAN": 2.69, "PBEsol": 2.9, "RPBE": 2.53}, {"member": "Σ9 (221)[1-10] symmetric tilt boundary", "r²SCAN": 2.5, "PBEsol": 2.66, "RPBE": 2.31}, {"member": "Σ5 (001) twist boundary", "r²SCAN": 2.2, "PBEsol": 2.32, "RPBE": 2.02}, {"member": "Σ9 (114)[1-10] symmetric tilt boundary", "r²SCAN": 2.72, "PBEsol": 2.97, "RPBE": 2.5}, {"member": "Σ7 (321)[-111] symmetric tilt boundary", "r²SCAN": 1.96, "PBEsol": 2.04, "RPBE": 1.82}, {"member": "Σ5 (210)[001] symmetric tilt boundary", "r²SCAN": 2.13, "PBEsol": 2.33, "RPBE": 1.95}, {"member": "Σ5 (310)[001] symmetric tilt boundary", "r²SCAN": 1.6, "PBEsol": 1.68, "RPBE": 1.45}], "agreement": {"margin": 0.05, "all methods": {"on_each_member's_sign": {"agree": 9, "disagree": 0}, "on_each_pair's_order": {"agree": 33, "disagree": 0, "too_close_to_tell": 3}}, "PBEsol against r²SCAN": {"on_each_member's_sign": {"agree": 9, "disagree": 0}, "on_each_pair's_order": {"agree": 33, "disagree": 0, "too_close_to_tell": 3}, "mean_difference": 0.182, "mean_absolute_difference_as_percent_of_the_mean_size": 7.5, "mean_absolute_difference_in_changes_between_members_as_percent_of_their_mean_size": 15.5}, "RPBE against r²SCAN": {"on_each_member's_sign": {"agree": 9, "disagree": 0}, "on_each_pair's_order": {"agree": 34, "disagree": 0, "too_close_to_tell": 2}, "mean_difference": -0.177, "mean_absolute_difference_as_percent_of_the_mean_size": 7.3, "mean_absolute_difference_in_changes_between_members_as_percent_of_their_mean_size": 5.2}}}, {"quantity": "segregation energy of the lowest state, in eV (negative where it's bound)", "methods_and_checks": ["r²SCAN forms and saddles in the DFT code, from a learned potential's search, with the other methods as single points on those structures, scaled to their own lattices. They're at 0 K, with one defect in a small periodic cell. Each activation energy counts from the lowest state in its own cell, so a boundary that binds the mover can have a higher one than the crystal and still carry more. H, B, C, N and O were made to travel only as interstitials. This sort missed its lab check, of activation energies in metals. Differences between guests in one metal were off by 0.41 eV, or 148% of their measured size. Differences between metals' self-diffusion were off by 0.50 eV, or 54% of their measured size. Most guests' measurements are of the triple product, which includes segregation, and were compared with the route's top over the guest in the perfect crystal. The median of three of our higher-energy boundaries stood for a polycrystal. Each was taken in its easiest direction, though a real polycrystal needs the harder ones too."], "members": [{"member": "Σ3 (111)[1-10] symmetric tilt boundary", "r²SCAN": -0.06, "PBEsol": -0.06, "RPBE": -0.05}, {"member": "Σ11 (113)[1-10] symmetric tilt boundary", "r²SCAN": -0.01, "PBEsol": -0.01, "RPBE": -0.01}, {"member": "Σ3 (112)[1-10] symmetric tilt boundary", "r²SCAN": -0.07, "PBEsol": -0.07, "RPBE": -0.06}, {"member": "Σ9 (221)[1-10] symmetric tilt boundary", "r²SCAN": -0.17, "PBEsol": -0.17, "RPBE": -0.15}, {"member": "Σ5 (001) twist boundary", "r²SCAN": -0.16, "PBEsol": -0.17, "RPBE": -0.15}, {"member": "Σ9 (114)[1-10] symmetric tilt boundary", "r²SCAN": -0.21, "PBEsol": -0.21, "RPBE": -0.17}, {"member": "Σ7 (321)[-111] symmetric tilt boundary", "r²SCAN": -0.03, "PBEsol": -0.03, "RPBE": -0.03}, {"member": "Σ5 (210)[001] symmetric tilt boundary", "r²SCAN": -0.06, "PBEsol": -0.07, "RPBE": -0.05}, {"member": "Σ5 (310)[001] symmetric tilt boundary", "r²SCAN": -0.2, "PBEsol": -0.2, "RPBE": -0.18}], "agreement": {"margin": 0.05, "all methods": {"on_each_member's_sign": {"agree": 5, "disagree": 0, "too_close_to_tell": 4}, "on_each_pair's_order": {"agree": 20, "disagree": 0, "too_close_to_tell": 16}}, "PBEsol against r²SCAN": {"on_each_member's_sign": {"agree": 7, "disagree": 0, "too_close_to_tell": 2}, "on_each_pair's_order": {"agree": 21, "disagree": 0, "too_close_to_tell": 15}, "mean_difference": -0.00222, "mean_absolute_difference_as_percent_of_the_mean_size": 2.1, "mean_absolute_difference_in_changes_between_members_as_percent_of_their_mean_size": 4.3}, "RPBE against r²SCAN": {"on_each_member's_sign": {"agree": 5, "disagree": 0, "too_close_to_tell": 4}, "on_each_pair's_order": {"agree": 20, "disagree": 0, "too_close_to_tell": 16}, "mean_difference": 0.0133, "mean_absolute_difference_as_percent_of_the_mean_size": 12.4, "mean_absolute_difference_in_changes_between_members_as_percent_of_their_mean_size": 14.7}}}, {"quantity": "activation energy in the easiest direction less the perfect crystal's, in eV", "methods_and_checks": ["r²SCAN forms and saddles in the DFT code, from a learned potential's search, with the other methods as single points on those structures, scaled to their own lattices. They're at 0 K, with one defect in a small periodic cell. Each activation energy counts from the lowest state in its own cell, so a boundary that binds the mover can have a higher one than the crystal and still carry more. H, B, C, N and O were made to travel only as interstitials. This sort missed its lab check, of activation energies in metals. Differences between guests in one metal were off by 0.41 eV, or 148% of their measured size. Differences between metals' self-diffusion were off by 0.50 eV, or 54% of their measured size. Most guests' measurements are of the triple product, which includes segregation, and were compared with the route's top over the guest in the perfect crystal. The median of three of our higher-energy boundaries stood for a polycrystal. Each was taken in its easiest direction, though a real polycrystal needs the harder ones too."], "members": [{"member": "Σ3 (111)[1-10] symmetric tilt boundary", "r²SCAN": -0.48, "PBEsol": -0.46, "RPBE": -0.44}, {"member": "Σ11 (113)[1-10] symmetric tilt boundary", "r²SCAN": -1.44, "PBEsol": -1.51, "RPBE": -1.34}, {"member": "Σ3 (112)[1-10] symmetric tilt boundary", "r²SCAN": -1.24, "PBEsol": -1.33, "RPBE": -1.15}, {"member": "Σ9 (221)[1-10] symmetric tilt boundary", "r²SCAN": -1.43, "PBEsol": -1.57, "RPBE": -1.38}, {"member": "Σ5 (001) twist boundary", "r²SCAN": -1.73, "PBEsol": -1.91, "RPBE": -1.67}, {"member": "Σ9 (114)[1-10] symmetric tilt boundary", "r²SCAN": -1.21, "PBEsol": -1.26, "RPBE": -1.18}, {"member": "Σ7 (321)[-111] symmetric tilt boundary", "r²SCAN": -1.97, "PBEsol": -2.19, "RPBE": -1.87}, {"member": "Σ5 (210)[001] symmetric tilt boundary", "r²SCAN": -1.8, "PBEsol": -1.9, "RPBE": -1.74}, {"member": "Σ5 (310)[001] symmetric tilt boundary", "r²SCAN": -2.33, "PBEsol": -2.55, "RPBE": -2.23}], "agreement": {"margin": 0.05, "all methods": {"on_each_member's_sign": {"agree": 9, "disagree": 0}, "on_each_pair's_order": {"agree": 33, "disagree": 0, "too_close_to_tell": 3}}, "PBEsol against r²SCAN": {"on_each_member's_sign": {"agree": 9, "disagree": 0}, "on_each_pair's_order": {"agree": 33, "disagree": 0, "too_close_to_tell": 3}, "mean_difference": -0.117, "mean_absolute_difference_as_percent_of_the_mean_size": 8.0, "mean_absolute_difference_in_changes_between_members_as_percent_of_their_mean_size": 15.7}, "RPBE against r²SCAN": {"on_each_member's_sign": {"agree": 9, "disagree": 0}, "on_each_pair's_order": {"agree": 34, "disagree": 0, "too_close_to_tell": 2}, "mean_difference": 0.07, "mean_absolute_difference_as_percent_of_the_mean_size": 4.6, "mean_absolute_difference_in_changes_between_members_as_percent_of_their_mean_size": 5.3}}}, {"quantity": "activation energy of that mover's dilute flux in the easiest direction less the perfect crystal's, in eV (with the segregation energy counted)", "methods_and_checks": ["r²SCAN forms and saddles in the DFT code, from a learned potential's search, with the other methods as single points on those structures, scaled to their own lattices. They're at 0 K, with one defect in a small periodic cell. Each activation energy counts from the lowest state in its own cell, so a boundary that binds the mover can have a higher one than the crystal and still carry more. H, B, C, N and O were made to travel only as interstitials. This sort missed its lab check, of activation energies in metals. Differences between guests in one metal were off by 0.41 eV, or 148% of their measured size. Differences between metals' self-diffusion were off by 0.50 eV, or 54% of their measured size. Most guests' measurements are of the triple product, which includes segregation, and were compared with the route's top over the guest in the perfect crystal. The median of three of our higher-energy boundaries stood for a polycrystal. Each was taken in its easiest direction, though a real polycrystal needs the harder ones too."], "members": [{"member": "Σ3 (111)[1-10] symmetric tilt boundary", "r²SCAN": -0.54, "PBEsol": -0.52, "RPBE": -0.5}, {"member": "Σ11 (113)[1-10] symmetric tilt boundary", "r²SCAN": -1.45, "PBEsol": -1.52, "RPBE": -1.35}, {"member": "Σ3 (112)[1-10] symmetric tilt boundary", "r²SCAN": -1.3, "PBEsol": -1.4, "RPBE": -1.21}, {"member": "Σ9 (221)[1-10] symmetric tilt boundary", "r²SCAN": -1.6, "PBEsol": -1.74, "RPBE": -1.53}, {"member": "Σ5 (001) twist boundary", "r²SCAN": -1.89, "PBEsol": -2.08, "RPBE": -1.81}, {"member": "Σ9 (114)[1-10] symmetric tilt boundary", "r²SCAN": -1.42, "PBEsol": -1.47, "RPBE": -1.36}, {"member": "Σ7 (321)[-111] symmetric tilt boundary", "r²SCAN": -2.0, "PBEsol": -2.22, "RPBE": -1.9}, {"member": "Σ5 (210)[001] symmetric tilt boundary", "r²SCAN": -1.86, "PBEsol": -1.97, "RPBE": -1.79}, {"member": "Σ5 (310)[001] symmetric tilt boundary", "r²SCAN": -2.53, "PBEsol": -2.75, "RPBE": -2.41}], "agreement": {"margin": 0.05, "all methods": {"on_each_member's_sign": {"agree": 9, "disagree": 0}, "on_each_pair's_order": {"agree": 34, "disagree": 0, "too_close_to_tell": 2}}, "PBEsol against r²SCAN": {"on_each_member's_sign": {"agree": 9, "disagree": 0}, "on_each_pair's_order": {"agree": 34, "disagree": 0, "too_close_to_tell": 2}, "mean_difference": -0.12, "mean_absolute_difference_as_percent_of_the_mean_size": 7.7, "mean_absolute_difference_in_changes_between_members_as_percent_of_their_mean_size": 15.3}, "RPBE against r²SCAN": {"on_each_member's_sign": {"agree": 9, "disagree": 0}, "on_each_pair's_order": {"agree": 34, "disagree": 0, "too_close_to_tell": 2}, "mean_difference": 0.0811, "mean_absolute_difference_as_percent_of_the_mean_size": 5.0, "mean_absolute_difference_in_changes_between_members_as_percent_of_their_mean_size": 4.6}}}]}